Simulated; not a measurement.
{"reaction": "TiCl4 + Si2H6 → Ti(SiH3)Cl3 + SiH3Cl", "what": "Silylation in the gas: Cl on Ti changes places with SiH3 on the Si of Si2H6.", "about": "One reaction of two uncharged molecules in the gas. The first is a precursor for atomic layer or chemical vapour deposition, a fragment of one or the product of its earlier exchanges, and the other a co-reactant, etchant, by-product or radical that it may meet. Such reactions run where doses overlap, and are only analogues of those on a surface. The reaction was listed by rule, so the same pair may react faster in another way, and its molecules may never have been made. Each is taken as a monomer, though some, such as BH3 and many of Al's, dimerise. Formulas show which atoms are joined, and no multiple bonds.", "method": {"program": "PySCF 2.15.1, in Gaussian basis sets with density fitting. Elements beyond Kr have scalar-relativistic core potentials, and lighter ones no relativity.", "search": "The learned potential OrbMol-v2 searched each molecule's shapes, conformers and spins. It sought the path from random guesses with the bonds half made, and by drawing the free molecules together, and followed each saddle down on both sides. Isomers of one complex are taken to interconvert freely.", "structures": "The lowest few forms of each molecule and the lowest path's saddles were relaxed in ωB97X-D3(BJ), in def2-TZVP with def2-SVP on C and H. So were that path's intermediates, and the reactants' complex and the deepest one where the potential binds them by over 34 kJ/mol, in one whole spin. That functional also gave the harmonic vibrations (by finite differences), the dipoles, the Mayer bond orders and the Hirshfeld charges, whose free atoms are spherical, spin-restricted Hartree–Fock ones.", "energies": "Single points on those structures in def2-TZVPD, with no counterpoise correction. ωB97M-V is the main method, and each molecule has the spin that is lowest in it. Open shells are unrestricted, and so is a singlet saddle, pair's complex or molecule with a partly filled d shell, where ωB97X-D3(BJ) finds that lower. Those states were tested for stability only in that functional, from which the others start. The d⁰ molecules of Cr, Ru and Os were tested too, unless a doubt says otherwise, but are taken as open shells only where all four functionals prefer that by 8 kJ/mol or more, since exact exchange favours it. Other singlet molecules are restricted and untested. r²SCAN has no exact exchange, and usually puts barriers too low. Spin–orbit coupling is left out, but for the levels of free O, OH and halogen atoms, which are from separate first-order PBE0 runs in our DFT code.", "CCSD(T)": "On restricted Hartree–Fock orbitals with a frozen core, in def2-TZVPP, plus MP2's change on going to def2-QZVPP. It isn't extrapolated to a complete basis. Transition metals' outer s and p shells, and the d shells of Ga to Br and In to I, are correlated in these valence bases with no counterpoise correction, which overbinds their saddles and complexes (by up to 26 kJ/mol, or 39%, in a few tests in MP2).", "thermal_terms": "Ideal gases at 1 bar, of rigid rotors with unscaled harmonic vibrations, each in one conformer. The entropy of modes under about 100 cm⁻¹ is damped by Grimme's formula. All the methods share these terms.", "rates": "Transition-state theory from the free reactants over each saddle, with Eckart's tunnelling. That is in series with their meeting, as hard spheres 5 Å across, and with the products' parting, by detailed balance with such a meeting (or for a single product, with its falling apart at kT/h). They're forward rates, in the limit of high pressure, with any complex in a steady state. An error of 10 kJ/mol changes one eightfold at 300 °C. The shared entropies' error can be tenfold too, and isn't in the spread."}, "known_errors": ["Against measurements on small molecules, ωB97M-V missed three of our five marks. Its reaction enthalpies are off by 7 kJ/mol on average (8%) in 27 cases with no transition metal, which passed, and by 20 (24%) in 14 with one, which missed. Its 16 rates of abstraction are off threefold on average, which passed. Its 12 other rates are off twentyfold, and their changes between like cases by 106%, which missed. The worst are its only two of transition metals: Ti(NMe2)4 with NH3 is ten million times too slow, for no known reason, and Fe(CO)4 with H2, which changes spin, 20,000 times too fast. Its 20 activation energies are off by 7 kJ/mol (42%), which missed. In that order CCSD(T), which lacks that Ti case, is off by 6%, 16%, elevenfold, eightfold and 21%. Four more cases have no calculated rate. Nearly all the rates are of silanes and germanes, and none is of Mo, W, Ru, Rh or Ir, nor of an exchange between centres, a silylation, an addition to an oxo or a transfer of O.", "In 47 random cases with a rate, most of them small, a separate search from other random starts gave one over ten times higher in 1 (2%), by 300,000 times, and over ten times lower in 2.", "DFT refines only the potential's lowest saddle for a stage, unless that fails. "], "molecules": {"TiCl4": {"spin": "singlet", "reacting_bonds": ["Ti–Cl 2.16 Å, order 1.20"], "dipole_D": 0.0, "symmetry_number": 12}, "Si2H6": {"spin": "singlet", "reacting_bonds": ["Si–Si 2.33 Å, order 0.95"], "charges_e": ["Si +0.20"], "dipole_D": 0.0, "symmetry_number": 6}, "Ti(SiH3)Cl3": {"spin": "singlet", "reacting_bonds": ["Ti–Si 2.51 Å, order 0.97"], "dipole_D": 0.35, "symmetry_number": 3}, "SiH3Cl": {"spin": "singlet", "reacting_bonds": ["Si–Cl 2.05 Å, order 1.13"], "charges_e": ["Si +0.34"], "dipole_D": 1.34, "symmetry_number": 3}}, "reaction_enthalpy_at_298_K_kJ_mol": {"ωB97M-V": 53.6, "PW6B95-D3(BJ)": 67.2, "PBE0-D3(BJ)": 73.0, "r²SCAN-D4": 86.2, "CCSD(T)": 68.1, "range": "32.6 kJ/mol, 47% of their mean size", "signs": "agree"}, "of_which_zero_point_kJ_mol": 0.8, "reaction_entropy_at_298_K_J_mol_K": 18.5, "ωB97M-V_reaction_free_energy_at_1_bar_kJ_mol": {"100 °C": 47.2, "200 °C": 46.2, "300 °C": 45.3, "400 °C": 44.5}, "paths": [{"whole_spin": "singlet", "tries": 192, "path": "The lowest found. A lower one may exist.", "stages": [{"saddle_between": "the reactants' complex and the products' complex, by descents in DFT", "imaginary_mode_cm-1": "301i", "enthalpy_over_the_free_reactants_at_298_K_kJ_mol": {"ωB97M-V": 166.3, "PW6B95-D3(BJ)": 151.5, "PBE0-D3(BJ)": 156.2, "r²SCAN-D4": 168.8, "CCSD(T)": 179.2, "range": "27.7 kJ/mol, 17% of their mean size", "signs": "agree"}, "of_which_zero_point_kJ_mol": 6.6, "entropy_at_298_K_J_mol_K": -158.0, "parting": ["Ti–Cl 2.44 Å, order 0.61", "Si–Si 2.63 Å, order 0.43"], "forming": ["Ti–Si 2.56 Å, order 0.72", "Si–Cl 2.30 Å, order 0.65"], "other_bonds_between_the_two": ["Ti–Si 3.10 Å, order 0.20"], "charge_on_the_first_reactants_atoms_e": -0.13, "structure_Å": "Ti 0.00 0.00 0.00; Cl -0.94 -0.77 -1.82; Cl 1.75 -1.32 0.28; Cl 1.01 1.91 -0.25; Cl -2.08 1.04 0.72; Si -0.91 1.24 2.69; H -0.27 2.50 2.28; H -2.16 1.42 3.47; H 0.06 0.60 3.63; Si -0.56 -1.30 2.12; H 0.47 -1.96 2.94; H -1.07 -2.11 0.97; H -1.78 -1.06 2.96"}]}], "rates": {"°C": [100, 200, 300, 400], "log10_rate_constant_cm3_per_molecule_and_s": {"ωB97M-V": [-38.0, -32.9, -29.6, -27.2], "PW6B95-D3(BJ)": [-35.9, -31.3, -28.2, -26.0], "PBE0-D3(BJ)": [-36.6, -31.8, -28.6, -26.4], "r²SCAN-D4": [-38.3, -33.2, -29.8, -27.4], "CCSD(T)": [-39.8, -34.3, -30.7, -28.2], "range": [3.9, 3.0, 2.5, 2.2]}, "ωB97M-V_log10_chance_per_collision": [-28.5, -23.5, -20.2, -17.8], "ωB97M-V_limited_at_300_°C_by": "a saddle", "ωB97M-V_tunnelling_factor_at_the_highest_saddle": [1.1, 1.0, 1.0, 1.0]}, "run_times": ["search over shapes, conformers and spins, with the learned potential OrbMol-v2, 4 runs (5 to 8 atoms): 12 to 35 s each on 4 vCPUs (AMD EPYC, Intel Xeon).", "ωB97X-D3(BJ) relaxations and vibrations, and single points in four functionals, in PySCF, 2 runs (5 to 8 atoms): 186 to 225 s each on 8 vCPUs (AMD EPYC).", "ωB97X-D3(BJ) relaxations and vibrations, and single points in four functionals, in PySCF, 2 runs (5 to 8 atoms): 37 to 60 s each on 4 vCPUs (AMD EPYC).", "search for a reaction's path, with the learned potential OrbMol-v2, 2 runs (13 atoms): 295 to 604 s each on 16 vCPUs (AMD EPYC).", "ωB97X-D3(BJ) saddle search and vibrations, and single points in four functionals, in PySCF (13 atoms): 2,528 s on 8 vCPUs (Intel Xeon).", "CCSD(T) in a triple-zeta basis, and MP2 in that and a quadruple-zeta one, in PySCF (13 atoms): 5,375 s on 16 vCPUs (AMD EPYC).", "CCSD(T) in a triple-zeta basis, and MP2 in that and a quadruple-zeta one, in PySCF, 2 runs (5 to 8 atoms): 423 to 924 s each on 8 vCPUs (AMD EPYC).", "CCSD(T) in a triple-zeta basis, and MP2 in that and a quadruple-zeta one, in PySCF, 2 runs (5 to 8 atoms): 24 to 59 s each on 4 vCPUs (AMD EPYC)."]}